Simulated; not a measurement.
{"formula": "La(BH4)3", "space_group": "Fm-3c", "property": "effective masses", "method": {"name": "r²SCAN without spin–orbit coupling or phonons, as the bare bands' conductivity masses, averaged over each edge's carriers at 300 K", "program": "The DFT code and BoltzTraP2 26.3.1"}, "notes": ["The distance to the next band is the least at one k-point, among the states within 0.1 eV of the edge.", "Spin–orbit coupling splits a degenerate valence top, and in our tests on nine cubic crystals made the holes' density-of-states mass 1.8 times lighter.", "Coordinates of k are in the reciprocal axes of the conventional cell.", "The remaining notes are on the crystal's structure and ground state.", "The gap in r²SCAN is typically 20 to 30% too narrow, by our tests."], "caution": "Some of these results are doubtful; see the notes after them.", "structure": {"cell": {"a": 11.666}, "sites": [["La", "8b", 0, 0, 0], ["B", "24c", 0.25, 0, 0], ["H", "96i", 0, 0.0873, 0.1917]], "relaxed_in": "r²SCAN", "starting_structure": "a guess, made by putting other elements into another crystal's structure, and relaxing or resizing it with learned potentials"}, "values": {"electron_mass_mₑ": 29, "electron_density_of_states_mass_mₑ": 40, "effective_density_of_conduction_states_at_300_K_per_cm3": 6.3e+21, "conduction_bottom_at": "near k = (0.14, 0.14, 0.14)", "distance_to_the_next_conduction_band_eV": 0.0, "hole_mass_mₑ": 1.3, "hole_density_of_states_mass_mₑ": 3.6, "effective_density_of_valence_states_at_300_K_per_cm3": 1.7e+20, "valence_top_at": "Γ", "distance_to_the_next_valence_band_eV": 0.0}, "ground_state": {"method": "r²SCAN", "program": "dft", "energy_above_hull_meV_per_atom": 0, "magnetic_order": "none"}, "notes_on_the_results": {"notes": ["Three bands meet at the conduction bottom, to within 5 meV.", "Three bands meet at the valence top, to within 5 meV.", "HSE06 puts the conduction bottom at Γ, so the electrons' masses may differ from these."], "on_the_method": {"known_error": "We have no test on bands as narrow as its electrons', whose masses depend strongly on the functional, and whose real carriers often hop as small polarons, while in our tests the holes' masses of nine semiconductors were 13% off HSE06's."}}, "run_times": {"this_property": ["r²SCAN single point with band energies (32 atoms, 3×3×3 k-mesh, bands at 10 k-points): 15 s on 4 vCPUs (Intel Xeon).", "r²SCAN single point with band energies, 5 runs (32 atoms, 3×3×3 k-mesh): from 4 s (bands at 33 k-points) to 14 s (bands at 320 k-points) on 16 vCPUs (AMD EPYC), summing to 43 s.", "BoltzTraP2, band interpolation and Boltzmann transport (32 atoms, 23 bands, 249 irreducible k-points): 15 s on 4 vCPUs (AMD EPYC).", "Together these used 13 vCPU-minutes."]}}